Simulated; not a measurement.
{"formula": "Bi8Ti4O21", "space_group": "C2", "property": "orbital make-up of the electronic states", "method": {"name": "r²SCAN, with Löwdin's projections of the states", "program": "our DFT code", "known_error": "In our tests on 61 crystals, our DFT code and VASP agreed within 0.05 eV on a centre and 1 point on a share nine times in ten, but another choice of orbitals often changes a share by 10 to 60% of itself, and typically moves a centre by 0.1 eV, or by 0.3 for an early metal's d and 0.7 for a metal's p."}, "notes": ["Our DFT code projects the states on free atoms' orbitals, made orthogonal by Löwdin's method, and our own script averages over energy, so counts and shares are approximate.", "A shell's centre is the mean energy of the middle 80% of its filled states, over all its element's atoms, and its marks are the means around their 10% and 90% points. Its count includes its share of the bonds, so a formally empty shell has one too.", "What a shell has below the lowest energy that is counted, as in the 2s bands of N, O and F, is left out, so its count can be short.", "Energies are from the valence-band top, and states are counted down to −12 eV, or −17 for Bi 6s. A shell may have gaps between its marks, so its centre is a mean and needn't be a level. Weight in a distant band can pull a mark far out, and the centre too.", "The shares of the highest filled and the lowest empty state are means over any states that are degenerate with them. Those within 0.3 eV can differ, since a flatter band nearby can outweigh that state.", "The rest of the states lies in shells that aren't named, such as most elements' outer s, or in no orbital, as between the atoms. Most metals' empty p shells aren't projected on, so their neighbours' counts and shares take in part of that weight.", "These states are calculated without spin–orbit coupling, which would split Bi 6p.", "The remaining notes are on the crystal's structure and ground state.", "The gap in r²SCAN is typically 20 to 30% too narrow, by our tests."], "values": {"filled_shells": {"Bi 6s": {"electrons_per_atom": 1.7, "centre_eV": -8.17, "lower_mark_eV": -9.9, "upper_mark_eV": -0.9}, "Bi 6p": {"electrons_per_atom": 1.3, "centre_eV": -3.69, "lower_mark_eV": -5.0, "upper_mark_eV": -1.5}, "Ti 3d": {"electrons_per_atom": 2.0, "centre_eV": -3.13, "lower_mark_eV": -4.8, "upper_mark_eV": -1.4}, "O 2p": {"electrons_per_atom": 4.9, "centre_eV": -2.47, "lower_mark_eV": -5.0, "upper_mark_eV": -0.8}}, "shares_within_0.3_eV_of_the_valence_band_top_percent": {"O 2p": 81, "Bi 6s": 13, "Bi 6p": 2, "Ti 3d": 2, "the rest": 2}, "shares_within_0.3_eV_of_the_conduction_band_bottom_percent": {"O 2p": 48, "Bi 6s": 27, "Ti 3d": 15, "Bi 6p": 4, "the rest": 6}, "shares_of_the_highest_filled_state_percent": {"O 2p": 88, "Bi 6s": 7, "Bi 6p": 2, "Ti 3d": 1, "the rest": 3}, "shares_of_the_lowest_empty_state_percent": {"O 2p": 46, "Bi 6s": 25, "Ti 3d": 18, "Bi 6p": 3, "the rest": 7}}, "structure": {"cell": {"a": 59.196, "b": 5.489, "c": 5.446, "beta": 95.14}, "sites": [["Bi", "4c", 0.0369, 0, 0.0368], ["Bi", "4c", 0.0369, 0.5001, 0.535], ["Bi", "4c", 0.118, 0.4759, 0.5875], ["Bi", "4c", 0.1181, 0.9787, 0.1379], ["Bi", "4c", 0.1612, 0.4806, 0.13], ["Bi", "4c", 0.1613, 0.9791, 0.6786], ["Bi", "4c", 0.2117, 0.5643, 0.7088], ["Bi", "4c", 0.2481, 0.5048, 0.2457], ["Ti", "2a", 0, 0.545, 0], ["Ti", "2b", 0, 0.045, 0.5], ["Ti", "4c", 0.0711, 0.0503, 0.5717], ["Ti", "4c", 0.0711, 0.5501, 0.0669], ["Ti", "4c", 0.2095, 0.0574, 0.2053], ["O", "4c", 0.0051, 0.3325, 0.2596], ["O", "4c", 0.0051, 0.8326, 0.2504], ["O", "4c", 0.0326, 0.097, 0.6012], ["O", "4c", 0.0326, 0.5971, 0.9623], ["O", "4c", 0.0612, 0.3011, 0.2877], ["O", "4c", 0.0613, 0.8011, 0.3315], ["O", "4c", 0.0688, 0.3609, 0.7741], ["O", "4c", 0.0689, 0.8607, 0.8599], ["O", "4c", 0.1004, 0.0623, 0.5383], ["O", "4c", 0.1004, 0.558, 0.1579], ["O", "4c", 0.1395, 0.2545, 0.372], ["O", "4c", 0.1397, 0.2564, 0.8747], ["O", "4c", 0.1396, 0.7561, 0.3965], ["O", "4c", 0.1399, 0.7578, 0.8989], ["O", "4c", 0.1778, 0.5605, 0.7375], ["O", "4c", 0.1805, 0.0643, 0.1012], ["O", "4c", 0.2105, 0.8982, 0.5121], ["O", "4c", 0.2126, 0.3785, 0.3767], ["O", "4c", 0.2216, 0.7943, 0.0211], ["O", "4c", 0.223, 0.28, 0.9474], ["O", "4c", 0.2477, 0.599, 0.662]], "relaxed_in": "r²SCAN", "starting_structure": "a guess, made by putting other elements into another crystal's structure, and relaxing or resizing it with learned potentials"}, "ground_state": {"method": "r²SCAN", "program": "our DFT code", "energy_above_hull_meV_per_atom": 5, "magnetic_order": "none"}, "run_times": {"this_property": ["Our DFT code, r²SCAN single point with density of states (66 atoms, 5×5×5 k-mesh, 10×10×10 k-mesh for the density of states): 38 min on 16 vCPUs (AMD EPYC)."]}}